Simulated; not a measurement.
{"formula": "RbAgCO3", "space_group": "Ibca", "property": "effective masses", "method": {"name": "r²SCAN without spin–orbit coupling or phonons, as the bare bands' conductivity masses, averaged over each edge's carriers at 300 K", "program": "The DFT code and BoltzTraP2 26.3.1", "known_error": "We have no test on bands as narrow as its holes', whose masses depend strongly on the functional, and whose real carriers often hop as small polarons, while in our tests the electrons' masses of 12 semiconductors were 8% off HSE06's."}, "notes": ["A carrier's mass is the harmonic mean over directions.", "The distance to the next band is the least at one k-point, among the states within 0.1 eV of the edge.", "The remaining notes are on the crystal's structure and ground state.", "r²SCAN puts Cu's and Ag's filled d levels too high, so such a compound's gap is typically 0.8 to 1.5 eV too narrow, and can close."], "values": {"electron_mass_mₑ": 2.0, "electron_masses_by_direction_mₑ": {"along c": 1.3, "along b": 2.2, "along a": 4.1}, "electron_density_of_states_mass_mₑ": 2.0, "effective_density_of_conduction_states_at_300_K_per_cm3": 7.1e+19, "conduction_bottom_at": "Γ", "distance_to_the_next_conduction_band_eV": 0.46, "hole_mass_mₑ": 5.7, "hole_masses_by_direction_mₑ": {"along b": 3.2, "along a": 8.2, "along c": 11}, "hole_density_of_states_mass_mₑ": 8.7, "effective_density_of_valence_states_at_300_K_per_cm3": 6.4e+20, "valence_top_at": "Γ", "distance_to_the_next_valence_band_eV": 0.0}, "structure": {"cell": {"a": 5.914, "b": 6.042, "c": 21.037}, "sites": [["Rb", "8e", 0, 0.25, 0.1797], ["Ag", "8d", 0.25, 0.1395, 0], ["C", "8e", 0, 0.25, 0.3766], ["O", "8e", 0, 0.25, 0.316], ["O", "16f", 0.1368, 0.1178, 0.9061]], "relaxed_in": "r²SCAN", "starting_structure": "a guess, made by putting other elements into another crystal's structure, and relaxing or resizing it with learned potentials"}, "ground_state": {"method": "r²SCAN", "program": "dft", "energy_above_hull_meV_per_atom": 0, "magnetic_order": "none"}, "run_times": {"this_property": ["r²SCAN single point with band energies, 5 runs (24 atoms, 32 k-points): from 8 s (bands at 32 k-points) to 3.1 min (bands at 320 k-points) on 16 vCPUs (Intel Xeon), summing to 5.9 min.", "r²SCAN single point with band energies, 2 runs (24 atoms, 32 k-points): 11 s (bands at 1 k-point) and 12 s (bands at 12 k-points) on 4 vCPUs.", "BoltzTraP2, band interpolation and Boltzmann transport (24 atoms, 5 bands, 465 irreducible k-points): 14 s on 4 vCPUs (Intel Xeon).", "Together these used 97 vCPU-minutes."]}}